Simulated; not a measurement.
{"material": "P3₁12 V₆C₅(0001) on Pnma SrCO₃(100)", "family": "metals on semiconductors and insulators", "design": {"substrate": "SrCO3", "film": "V6C5", "fit": 1}, "method": "One abrupt interface between two stoichiometric slabs in vacuum, at 0 K, with the film strained to the substrate. Indices are on the axes of each space group's standard setting. Each crystal was relaxed beforehand in r²SCAN+rVV10 in VASP. The learned potential PET-MAD ranked its faces and endings, and with D3 chose the arrangement, and but for magnetic metals and some other magnets set the film's thinning and inner displacements and each slab's far face, which DFT holds as they are. r²SCAN+rVV10 in our DFT code (PAW, 480 eV, dipole correction) relaxed up to 6 Å on each side of the interface, and the same atoms of each slab alone, for up to three pairs of endings. The values are those of the pair with the highest work of separation less the cost of its two cuts, which is the potential's less what the bare slabs gain in DFT. Band edges are those of the unstrained bulk crystals in HSE06, plus any spin–orbit shift from r²SCAN in VASP, lined up by the atoms' potentials in each slab's middle, and followed to the interface along any field there.", "check_against_measurements": {"summary": "The barriers were compared with published measurements on 249 pairs, whatever face was measured and with a pair's two barriers related by its measured gap, and were 0.45 eV off for electrons and 0.53 for holes (root mean square), with the largest misses on wide gaps. Their differences between two substrates under one metal beat predicting none, though for electrons only narrowly without the gaps of over 5 eV, but those between two metals on one substrate didn't: they were 0.44 eV off against 0.38, though 70% of those measured at 0.2 eV or more had the right sign. The works were compared with those of 62 pairs, mostly from liquid drops on ceramics or glass and then raised by 28% (the median by which the solid metals' calculated surface energies exceed their liquids' measured surface tensions), and were 0.76 J/m² too high on average, most of all on nitrides, SiC and diamond, and their differences were worse than predicting none (1.04 against 0.54 J/m²). The dipole is unchecked. Where two metals' barriers were calculated to differ by 0.65 eV or more, the measured difference was typically a third of that, so a ranking of metals is the calculation's, and may not hold in real contacts. The 25 electron barriers that were calculated at 0.6 eV or less, with 1.5 eV or more for holes, were 0.5 eV too low on average. About a fifth of the library was added after this comparison: most of its magnets, ordered alloys and semimetals, every crystal of over 24 atoms, and those with Pr, Nd or a noble gas. Eleven electron barriers with those metals, seven of them Cr's, were then 0.77 eV off, or 0.43 without Cr on BN, which was 2.2 eV too low. Three more were stopped unfinished.", "properties": {"electron barrier": {"bar": "missed, with an error in a change of substrate of 0.63 eV, against a bar of 0.40 and 1.31 for predicting no change", "least_change_taken_as_resolved": "0.65 eV"}, "hole barrier": {"bar": "missed, with an error in a change of substrate of 0.80 eV, against a bar of 0.40 and 1.71 for predicting no change", "least_change_taken_as_resolved": "0.8 eV"}}, "failed": {"a barrier's change between two metals on one substrate": "an error of 0.44 eV, against a bar of 0.40 and 0.38 for predicting no change", "work of separation": "an error in a change of 1.04 J/m², against a bar of 0.45 and 0.54 for predicting no change"}}, "known_limit": "Against measurements of liquid metals on crystals with a gap, this method's works of separation did worse than predicting no change. They are those of ideal, clean faces, and can be many times the measured ones, above all on diamond, SiC and nitrides.", "warnings": ["Only those faces of V₆C₅ that have small cells were tried, so it may have one of lower energy.", "Nothing tests how far the two crystals would react in time, or whether this interface could be grown. Other faces, endings or oxygen contents can give very different values."], "substrate": {"formula": "SrCO3", "space_group": "Pnma", "lattice_lengths_A": [5.914, 5.107, 8.407], "face": "(100)", "cells_in_the_ending": 1, "outer_planes_before_relaxing": "CO₃, Sr₂ at 1.0 Å, CO₃ at 1.9 Å, CO₃ at 3.0 Å", "on_the_relaxed_bare_face": "each element's outermost atom lies at a depth of 0.0 Å for C, 0.0 Å for O and 0.8 Å for Sr", "hse06_gap_eV": 6.4, "r2scan_rvv10_gap_without_spin_orbit_coupling_eV": 5.05, "spin_orbit_coupling_included": true, "bare_ionisation_energy_eV": 7.28, "bare_electron_affinity_eV": 0.88}, "film": {"formula": "V6C5", "space_group": "P3_112", "lattice_lengths_A": [5.075, 5.075, 14.283], "face": "(0001)", "cells_in_the_ending": 1, "outer_planes_before_relaxing": "C, V₃ at 1.2 Å, C₃ at 2.4 Å (the cut goes through a plane of C₂, and leaves it partly filled, with C)", "on_the_relaxed_bare_face": "each element's outermost atom lies at a depth of 0.0 Å for C and 1.1 Å for V", "note": "The lattice lengths are the unstrained crystal's, and the bare levels the strained film's.", "bare_work_function_eV": 5.51}, "fit": "2 cells of V₆C₅(0001) on 1 of SrCO₃(100), with [11-20] along [010], in 42.9 Å² and 136 atoms; the film is strained by +0.7% and −4.3% in the plane and +1.3% along its normal", "values": {"electron_barrier_eV": 2.47, "hole_barrier_eV": 3.93, "work_of_separation_J_per_m2": 0.88, "shortest_distance_across_A": 2.1, "interface_dipole_eV": 2.16}, "standard_errors": {}, "definitions": {"electron_barrier_eV": "The substrate's conduction edge less the Fermi level.", "hole_barrier_eV": "The Fermi level less the substrate's valence edge.", "work_of_separation_J_per_m2": "The energy to part the interface into two relaxed slabs, with the film still strained.", "shortest_distance_across_A": "The shortest distance between an atom of the substrate and one of the film.", "interface_dipole_eV": "How far joining raises the film's levels against the substrate's, from where a common vacuum level puts them."}, "search": ["the learned potential PET-MAD, with D3's dispersion, relaxed 32 placings, and has a work of separation of 1.18 J/m² for this one", "SrCO₃ ends, before relaxing and in one cell of its face, in CO₃, Sr₂ at 1.0 Å, CO₃ at 1.9 Å, CO₃ at 3.0 Å", "V₆C₅ ends, before relaxing and in one cell of its face, in C, V₃ at 1.2 Å, C₃ at 2.4 Å (the cut goes through a plane of C₂, and leaves it partly filled, with C)", "V₆C₅ is chiral, and the search may have laid it in either hand"], "other_endings": [], "bonding": "shortest distance across 2.10 Å (V–O, the film's atom first); contacts within 1.17 times their covalent radii and 0.7 Å of both atoms' shortest: V–O 4.7 per nm² at 2.10–2.15 Å, C–Sr 4.7 per nm² at 2.55–2.63 Å", "structure": {"cell_A": [[5.107, 0.0, 0.0], [0.0, 8.407, 0.0], [0.0, 0.0, 50.4]], "symbols": "C O O O Sr Sr O O O C C O O O Sr Sr O O O C C O O O Sr Sr O O O C C O O O Sr Sr O O O C C O O O Sr Sr O O O C C O O O Sr Sr O O O C C O O O Sr Sr O O O C C V V V C C C V V V C C V V V C C C V V V C C V V V C C C V V V C C V V V C C C V V V C C V V V C C C V V V C C V V V C C C V V V C", "substrate_atoms": 70, "positions_from_the_learned_potential_A": [[1.28, 2.13, 7.55], [0.17, 2.79, 7.59], [2.39, 2.79, 7.61], [1.28, 0.85, 7.55], [1.28, 4.83, 8.56], [3.83, 0.88, 8.39], [3.83, 5.0, 9.35], [4.94, 6.92, 9.26], [2.72, 6.92, 9.26], [3.83, 6.29, 9.31], [1.28, 2.18, 10.48], [0.16, 1.54, 10.47], [2.39, 1.54, 10.47], [1.28, 3.46, 10.58], [1.28, 7.73, 11.3], [3.83, 3.51, 11.45], [3.83, 7.68, 12.25], [4.94, 5.75, 12.32], [2.72, 5.75, 12.32], [3.83, 6.4, 12.32], [1.28, 2.03, 13.4], [0.16, 2.68, 13.4], [2.4, 2.68, 13.4], [1.28, 0.74, 13.46], [1.28, 4.91, 14.31], [3.83, 0.7, 14.39], [3.83, 4.94, 15.24], [4.95, 6.88, 15.3], [2.71, 6.88, 15.3], [3.83, 6.23, 15.3], [1.28, 2.18, 16.35], [0.16, 1.53, 16.35], [2.4, 1.53, 16.35], [1.28, 3.46, 16.42], [1.28, 7.7, 17.27], [3.83, 3.5, 17.35], [3.83, 7.67, 18.2], [4.95, 5.73, 18.26], [2.71, 5.73, 18.26], [3.83, 6.38, 18.26], [1.28, 2.03, 19.31], [0.16, 2.68, 19.31], [2.4, 2.68, 19.31], [1.28, 0.74, 19.37], [1.28, 4.91, 20.22], [3.83, 0.7, 20.3], [3.83, 4.94, 21.16], [4.95, 6.88, 21.22], [2.71, 6.88, 21.22], [3.83, 6.23, 21.22], [1.28, 2.16, 22.32], [0.16, 1.51, 22.33], [2.39, 1.51, 22.34], [1.28, 3.44, 22.37], [1.28, 7.7, 23.13], [3.83, 3.5, 23.22], [3.84, 7.64, 24.21], [4.95, 5.71, 24.11], [2.71, 5.72, 24.12], [3.83, 6.35, 24.16], [1.3, 2.02, 25.33], [0.18, 2.66, 25.31], [2.4, 2.67, 25.31], [1.3, 0.74, 25.42], [1.26, 4.91, 26.09], [3.86, 0.75, 26.12], [3.85, 5.25, 26.66], [4.7, 6.96, 27.8], [2.49, 6.56, 27.82], [3.7, 6.22, 27.44], [1.45, 1.97, 42.85], [3.0, 1.94, 41.74], [3.2, 4.83, 41.74], [0.66, 3.28, 41.66], [4.83, 4.75, 40.61], [2.28, 3.34, 40.61], [4.84, 1.94, 40.63], [3.88, 3.34, 39.45], [1.49, 4.82, 39.44], [1.49, 1.87, 39.37], [3.12, 1.92, 38.2], [3.12, 4.75, 38.2], [2.37, 3.34, 36.96], [4.74, 1.85, 36.98], [4.74, 4.83, 36.91], [3.97, 3.35, 35.78], [1.4, 1.94, 35.79], [1.39, 4.75, 35.8], [0.61, 3.27, 34.67], [2.98, 4.75, 34.61], [3.17, 2.05, 34.59], [2.22, 3.35, 33.39], [4.79, 1.96, 33.39], [1.31, 2.01, 32.2], [1.5, 4.78, 32.17], [3.86, 3.29, 32.19], [0.53, 3.37, 31.08], [3.09, 1.93, 31.09], [3.06, 4.74, 30.91], [4.88, 4.67, 29.93], [4.72, 1.94, 29.88], [2.15, 3.35, 29.88], [1.13, 4.29, 28.67], [4.0, 6.18, 42.85], [0.45, 6.14, 41.74], [0.64, 0.62, 41.74], [3.21, 7.49, 41.66], [2.27, 0.55, 40.61], [4.84, 7.55, 40.61], [2.29, 6.15, 40.63], [1.33, 7.55, 39.45], [4.04, 0.62, 39.44], [4.04, 6.07, 39.37], [0.57, 6.13, 38.2], [0.57, 0.54, 38.2], [4.92, 7.54, 36.96], [2.18, 6.05, 36.98], [2.19, 0.62, 36.91], [1.42, 7.56, 35.78], [3.95, 6.15, 35.79], [3.94, 0.54, 35.8], [3.16, 7.47, 34.67], [0.42, 0.55, 34.61], [0.62, 6.25, 34.59], [4.8, 7.52, 33.36], [2.25, 6.19, 33.36], [3.86, 6.23, 32.09], [4.06, 0.52, 32.17], [1.31, 7.48, 32.07], [3.06, 7.54, 30.87], [0.51, 6.17, 30.86], [0.5, 0.55, 30.91], [2.31, 0.64, 29.94], [2.17, 6.06, 29.76], [4.69, 7.64, 29.75], [3.67, 1.01, 28.67]], "relaxed_positions_A": [[1.28, 2.13, 7.55], [0.17, 2.79, 7.59], [2.39, 2.79, 7.61], [1.28, 0.85, 7.55], [1.28, 4.83, 8.56], [3.83, 0.88, 8.39], [3.83, 5.0, 9.35], [4.94, 6.92, 9.26], [2.72, 6.92, 9.26], [3.83, 6.29, 9.31], [1.28, 2.18, 10.48], [0.16, 1.54, 10.47], [2.39, 1.54, 10.47], [1.28, 3.46, 10.58], [1.28, 7.73, 11.3], [3.83, 3.51, 11.45], [3.83, 7.68, 12.25], [4.94, 5.75, 12.32], [2.72, 5.75, 12.32], [3.83, 6.4, 12.32], [1.28, 2.03, 13.4], [0.16, 2.68, 13.4], [2.4, 2.68, 13.4], [1.28, 0.74, 13.46], [1.28, 4.91, 14.31], [3.83, 0.7, 14.39], [3.83, 4.94, 15.24], [4.95, 6.88, 15.3], [2.71, 6.88, 15.3], [3.83, 6.23, 15.3], [1.28, 2.18, 16.35], [0.16, 1.53, 16.35], [2.4, 1.53, 16.35], [1.28, 3.46, 16.42], [1.28, 7.7, 17.27], [3.83, 3.5, 17.35], [3.83, 7.67, 18.2], [4.95, 5.73, 18.26], [2.71, 5.73, 18.26], [3.83, 6.38, 18.26], [1.28, 2.03, 19.31], [0.16, 2.68, 19.31], [2.4, 2.68, 19.31], [1.28, 0.74, 19.37], [1.28, 4.91, 20.22], [3.83, 0.7, 20.3], [3.83, 4.94, 21.16], [4.95, 6.88, 21.22], [2.71, 6.88, 21.22], [3.83, 6.23, 21.22], [1.28, 2.16, 22.28], [0.16, 1.52, 22.29], [2.39, 1.52, 22.29], [1.28, 3.45, 22.33], [1.28, 7.7, 23.17], [3.83, 3.5, 23.27], [3.83, 7.65, 24.2], [4.95, 5.72, 24.07], [2.71, 5.73, 24.09], [3.83, 6.36, 24.14], [1.29, 2.01, 25.29], [0.17, 2.64, 25.27], [2.4, 2.66, 25.28], [1.3, 0.72, 25.37], [1.25, 4.93, 26.14], [3.86, 0.72, 26.19], [3.84, 5.21, 26.61], [4.73, 6.95, 27.68], [2.51, 6.59, 27.73], [3.71, 6.22, 27.35], [1.44, 1.95, 42.86], [2.99, 1.92, 41.75], [3.18, 4.81, 41.75], [0.64, 3.26, 41.66], [4.81, 4.73, 40.62], [2.27, 3.32, 40.62], [4.83, 1.93, 40.64], [3.87, 3.32, 39.46], [1.47, 4.8, 39.44], [1.47, 1.85, 39.38], [3.11, 1.9, 38.21], [3.11, 4.73, 38.21], [2.36, 3.32, 36.97], [4.72, 1.83, 36.98], [4.73, 4.81, 36.92], [3.95, 3.33, 35.78], [1.38, 1.93, 35.79], [1.37, 4.73, 35.8], [0.59, 3.25, 34.67], [2.96, 4.73, 34.62], [3.16, 2.03, 34.6], [2.22, 3.34, 33.39], [4.78, 1.94, 33.4], [1.3, 2.0, 32.2], [1.49, 4.76, 32.17], [3.85, 3.27, 32.18], [0.53, 3.36, 31.07], [3.08, 1.92, 31.06], [3.04, 4.75, 30.93], [4.85, 4.66, 29.94], [4.74, 1.91, 29.87], [2.18, 3.36, 29.86], [1.19, 4.42, 28.72], [3.99, 6.16, 42.86], [0.43, 6.12, 41.75], [0.63, 0.61, 41.75], [3.19, 7.47, 41.66], [2.26, 0.53, 40.62], [4.82, 7.53, 40.62], [2.27, 6.13, 40.64], [1.31, 7.53, 39.46], [4.03, 0.6, 39.44], [4.03, 6.05, 39.38], [0.56, 6.11, 38.21], [0.56, 0.52, 38.21], [4.91, 7.53, 36.97], [2.17, 6.03, 36.98], [2.17, 0.6, 36.92], [1.4, 7.54, 35.78], [3.94, 6.13, 35.79], [3.92, 0.52, 35.8], [3.15, 7.45, 34.67], [0.41, 0.53, 34.62], [0.6, 6.23, 34.6], [4.78, 7.51, 33.37], [2.24, 6.18, 33.37], [3.85, 6.22, 32.1], [4.05, 0.52, 32.17], [1.3, 7.46, 32.08], [3.06, 7.53, 30.88], [0.51, 6.15, 30.87], [0.49, 0.53, 30.93], [2.28, 0.62, 29.93], [2.14, 6.06, 29.73], [4.67, 7.62, 29.72], [3.73, 0.87, 28.73]], "largest_force_eV_per_A": 0.063}, "run_times": ["structure search with the learned potential PET-MAD and D3 (136 atoms): 397 s on 16 vCPUs (AMD EPYC).", "r²SCAN+rVV10 potentials and edges of a bulk crystal in our DFT code (20 atoms): 7 s on 16 vCPUs (AMD EPYC).", "HSE06 band edges of a bulk crystal in our DFT code (20 atoms): 9 s on 16 vCPUs (AMD EPYC).", "r²SCAN+rVV10 relaxation of a slab in our DFT code, 3 runs (66 to 136 atoms): 38 to 684 s each on 16 vCPUs (AMD EPYC).", "r²SCAN+rVV10 single point of a slab in our DFT code, 3 runs (66 to 136 atoms): 54 to 289 s each on 16 vCPUs (AMD EPYC)."]}